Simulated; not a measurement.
{"formula": "Sc4AgP", "space_group": "F-43m", "property": "Bader charges", "method": {"name": "r²SCAN, with Bader's analysis of the density", "program": "our DFT code", "known_error": "In our tests on over 100 crystals, our DFT code's and VASP's mean charges of an element differed by 0.01 e in the median, and by about 0.3 e at most, in perchlorates, where our DFT code's match a calculation with all the electrons."}, "notes": ["A Bader charge is not an oxidation state: in a salt it's usually smaller, and in an alloy it also counts how the atoms share the space.", "Our own script averages the atoms' charges, and gives any maximum of the density on a bond between two like atoms of a non-metal or metalloid to those atoms.", "Electrons between the atoms, as in an electride, count as an atom's unless the density has a maximum there."], "caution": "Some of these results are doubtful; see the notes after them.", "structure": {"cell": {"a": 12.515}, "sites": [["Sc", "16e", 0.109, 0.109, 0.109], ["Sc", "24f", 0.3151, 0, 0], ["Sc", "24g", 0.5624, 0.25, 0.25], ["Ag", "16e", 0.3346, 0.3346, 0.3346], ["P", "16e", 0.8952, 0.8952, 0.8952]], "relaxed_in": "r²SCAN", "starting_structure": "a guess, made by putting other elements into another crystal's structure, and relaxing or resizing it with learned potentials"}, "values": {"mean_charges_e": {"Sc": null, "Ag": -2.0, "P": -2.29}, "mean_basin_volumes_Å3": {"Sc": 14.4, "Ag": 30.7, "P": 28.9}, "electrons_outside_the_atoms_per_formula_unit": null}, "ground_state": {"method": "r²SCAN", "program": "our DFT code", "energy_above_hull_meV_per_atom": 22, "magnetic_order": "ferromagnetic", "kind_of_order_is_decided_in_this_method": false}, "notes_on_the_results": {"notes": ["The density has maxima away from the nuclei, whose 0.62 electrons per formula unit belong to no atom.", "Some are so faint that a small change of the density could remove them. Sc has +1.23 e with them and about +1.10 without, so its charge is not settled.", "The basins leave out 4% of the cell, where the density is under 0.001 electrons per bohr³ or belongs to no atom.", "The remaining notes are on the crystal's structure and ground state.", "The magnetic order is undecided, since the lowest states are too close to rank with confidence. DFT often gives a metal weak moments that the real one lacks, so this one's may not be real."]}, "run_times": {"this_property": ["Our DFT code, r²SCAN single point with Bader charges (24 atoms, 6×6×6 k-mesh, spin-polarised): 47 s on 16 vCPUs (AMD EPYC)."]}}